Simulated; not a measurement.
{"formula": "Ti5Ga2As", "space_group": "Amm2", "property": "orbital make-up of the electronic states", "method": {"name": "r²SCAN, with Löwdin's projections of the states", "program": "our DFT code", "known_error": "In our tests on 61 crystals, our DFT code and VASP agreed within 0.05 eV on a centre and 1 point on a share nine times in ten, but another choice of orbitals often changes a share by 10 to 60% of itself, and typically moves a centre by 0.1 eV, or by 0.3 for an early metal's d and 0.7 for a metal's p."}, "notes": ["Our DFT code projects the states on free atoms' orbitals, made orthogonal by Löwdin's method, and our own script averages over energy, so counts and shares are approximate.", "A shell's centre is the mean energy of the middle 80% of its filled states, over all its element's atoms, and its marks are the means around their 10% and 90% points. Its count includes its share of the bonds, so a formally empty shell has one too.", "Energies are from the Fermi level, and states are counted down to −17 eV. A shell may have gaps between its marks, so its centre is a mean and needn't be a level. Weight in a distant band can pull a mark far out, and the centre too.", "Densities of states are of both spins, and are converged to about 5%, except beside narrow peaks and in dips. Those at the Fermi level are averaged over about 0.1 eV, so beside a steep edge they take in its tail.", "The rest of the states lies in shells that aren't named, such as most elements' outer s, or in no orbital, as between the atoms. Most metals' empty p shells aren't projected on, so their neighbours' counts and shares take in part of that weight."], "structure": {"cell": {"a": 5.213, "b": 13.081, "c": 7.558}, "sites": [["Ti", "2a", 0, 0, 0], ["Ti", "2b", 0.5, 0, 0.485], ["Ti", "4d", 0, 0.1239, 0.3672], ["Ti", "4e", 0.5, 0.1227, 0.1184], ["Ti", "8f", 0.2493, 0.1681, 0.7402], ["Ga", "2a", 0, 0, 0.6366], ["Ga", "2b", 0.5, 0, 0.8484], ["Ga", "4d", 0, 0.1934, 0.0467], ["As", "4e", 0.5, 0.194, 0.4359]], "relaxed_in": "r²SCAN", "starting_structure": "a guess, made by putting other elements into another crystal's structure, and relaxing or resizing it with learned potentials"}, "values": {"filled_shells": {"Ti 3d": {"electrons_per_atom": 2.9, "centre_eV": -1.45, "lower_mark_eV": -4.6, "upper_mark_eV": -0.3}, "Ga 4s": {"electrons_per_atom": 1.2, "centre_eV": -6.73, "lower_mark_eV": -8.3, "upper_mark_eV": -3.6}, "Ga 4p": {"electrons_per_atom": 2.7, "centre_eV": -2.31, "lower_mark_eV": -5.6, "upper_mark_eV": -0.9}, "As 4s": {"electrons_per_atom": 1.5, "centre_eV": -12.14, "lower_mark_eV": -12.5, "upper_mark_eV": -8.8}, "As 4p": {"electrons_per_atom": 3.8, "centre_eV": -4.18, "lower_mark_eV": -6.0, "upper_mark_eV": -2.1}}, "states_at_the_fermi_level_per_eV_per_atom": 0.58, "mean_states_per_eV_per_atom_in_ranges_from_the_fermi_level": {"−1.5 to 0 eV": 0.98, "−0.3 to 0 eV": 0.5, "0 to 0.3 eV": 0.63, "0 to 1.5 eV": 0.83}, "shares_at_the_fermi_level_percent": {"Ti 3d": 90, "Ga 4p": 5, "As 4p": 1, "the rest": 4}, "states_at_the_fermi_level_per_eV_per_atom_of_its_element": {"Ti 3d": 0.84, "Ga 4s": 0.003, "Ga 4p": 0.11, "As 4s": 0.002, "As 4p": 0.056}}, "ground_state": {"method": "r²SCAN", "program": "our DFT code", "energy_above_hull_meV_per_atom": 0, "magnetic_order": "none"}, "notes_on_the_results": {"notes": ["Within 1.5 eV of the Fermi level the density of states, per eV and atom and averaged over about 0.1 eV, is highest (1.43) at +0.65 eV. It stays above half of that from +0.28 to +0.83 eV. Within 1.5 eV of the Fermi level it is lowest (0.47) at −0.15 eV."]}, "run_times": {"this_property": ["Our DFT code, r²SCAN single point with density of states (16 atoms, 252 k-points, 1,300-point k-mesh for the density of states): 91 s on 16 vCPUs (AMD EPYC)."]}}